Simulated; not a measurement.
{"property": "how strain changes a point defect's energies", "host": "silicon", "formula": "Si", "defect": "an interstitial Si", "symbol": "Si_i", "method": "Plane-wave PAW DFT, in a supercell of 256 sites with one k-point away from Γ, Gaussian smearing of 0.01 eV and no symmetry, at 0 K and without vibrations, dispersion or spin–orbit coupling. Each charge starts from its own lowest site, structure and spin, which a search of many sites, rebonded shapes and random moves had found in r²SCAN and HSE06, without strain and with an older build. HSE06 relaxed the atoms to 0.005 eV/Å without strain, and to 0.01 at each strain of the series. DD-r²SCAN and r²SCAN each moved the atoms again, without strain. Each method has its own lattice and elastic constants, and its cutoff's middle is 390 eV in HSE06, 450 eV in DD-r²SCAN and 450 eV in r²SCAN. DD-r²SCAN is a dielectric-dependent global hybrid on r²SCAN, whose 8.5% of exact exchange is the inverse of r²SCAN's optical permittivity. G₀W₀ gives only the slope of the host's gap, on r²SCAN's orbitals and lattice and among 6×6×6 k-points, and warned that its gap or screening isn't converged. Each relaxed cell was searched for lower electronic states, with an open shell's net spin held. A strained one starts from the unstrained structure and magnetic order, so another form may come lower under strain. Dipoles come from the stress less the perfect supercell's, averaged over the defect's own symmetry. Charged formation energies have Kumagai and Oba's correction, with r²SCAN's static permittivity and its slope in the strain. Their dipoles take the band edge's own slope, in place of the program's estimated offset.", "known_error": "Against measurements, and as a share of their mean size, HSE06 missed the volumes of 12 dopants in Si, Ge, GaAs and diamond by 20% on average, the pressure shifts of 16 levels in Si, Ge, GaAs and InP by 19%, and the traceless dipoles of 6 defects in Si and diamond by 26%, with every clear sign right. Most of those levels' shifts are largely the band's own. No other host was checked, and so no oxide or nitride.", "definitions": "Strain and stress are positive in tension. The conventional cell's a lies along x and its b in the plane of x and y, and tensors are listed as xx, yy, zz, yz, xz and xy. The elastic dipole is minus the formation energy's slope in the strain, with the atoms' chemical potentials fixed. The relaxation volume is that energy's slope in the pressure, where 1 Å³ is 6.24 meV/GPa. It's the crystal's change of volume at a fixed number of sites. An atom's listed neighbours are only its nearest, and may leave out bonds that are over about a tenth longer. A charged defect's values depend on where its electrons go, and have the Fermi level tied to the valence band's top unless they name the conduction band. Where a strain splits either edge, dipoles and slopes take its mean, while the series takes the highest valence state and the lowest conduction one. Under biaxial strain the crystal is a film on the named plane with a free face, and under uniaxial stress a bar along the named direction with free sides, both by linear elasticity. Slopes are for the printed orientation under each equivalent plane or direction. The series takes at each sign the one that lowers the energy most, as if the defect could turn. Each charge is oriented and turned by itself, so the difference of two charges' printed slopes needn't be a level's.", "notes": [], "host_crystal": {"space_group": "Fd-3m", "a_b_c_Å": {"HSE06": [5.439, 5.439, 5.439], "DD-r²SCAN": [5.438, 5.438, 5.438], "r²SCAN": [5.444, 5.444, 5.444]}, "volume_per_atom_Å3": {"HSE06": 20.11, "DD-r²SCAN": 20.1, "r²SCAN": 20.17}, "bulk_modulus_GPa": {"HSE06": 98, "DD-r²SCAN": 99, "r²SCAN": 97}, "elastic_constants_in_HSE06_GPa": {"C11": 169, "C12": 63, "C44": 81}, "band_gap_eV": {"HSE06": 1.14, "DD-r²SCAN": 1.13, "r²SCAN": 0.77}, "gap_under_pressure_meV_per_GPa": {"HSE06": -17.8, "DD-r²SCAN": -17.0, "r²SCAN": -17.7, "G₀W₀": -15.4}, "dipole_to_add_per_unit_charge_for_the_conduction_band_in_HSE06_eV": [-1.7, -1.7, -1.7, 0.0, 0.0, 0.0]}, "states": [{"charge": 2, "net_spin_μB": 0, "structure_in_HSE06": {"point_group_within_0.04_Å": "-43m", "in_words": "One Si lies between the sites, with 4 Si at 2.47 Å and 6 Si at 2.77 Å.", "nearest_atoms_Å": ["Si 0.00 0.00 0.00", "Si -1.43 1.42 -1.42", "Si -1.43 -1.42 1.43", "Si 1.42 1.43 1.43", "Si 1.42 -1.43 -1.42", "Si 0.00 0.00 -2.77", "Si 0.00 -2.77 0.00", "Si 2.77 0.00 0.00", "Si 0.00 2.77 0.00", "Si 0.00 0.00 2.77", "Si -2.77 0.00 0.00"]}, "Bader_charges_and_volumes_in_HSE06": "Si +0.30 e and 14.8 Å³", "elastic_dipole_eV": {"HSE06": [7.6, 7.6, 7.6, 0.0, 0.0, 0.0], "DD-r²SCAN": [7.4, 7.4, 7.4, 0.0, 0.0, 0.0], "r²SCAN": [7.3, 7.3, 7.3, 0.0, 0.0, 0.0]}, "relaxation_volume_Å3": {"HSE06": 12.5, "DD-r²SCAN": 12.1, "r²SCAN": 12.1}, "relaxation_volume_with_the_Fermi_level_at_the_conduction_band_Å3": {"HSE06": 6.8, "DD-r²SCAN": 6.6, "r²SCAN": 6.5}, "slopes_of_the_formation_energy": {"meV_per_%_of_biaxial_strain": {"(0 0 1), (0 1 0), (1 0 0)": {"HSE06": -96, "DD-r²SCAN": -94, "r²SCAN": -93}}, "meV_per_%_of_strain_under_uniaxial_stress": {"[1 1 0], [1 -1 0], [1 0 -1], [0 1 1], [1 0 1], [0 1 -1]": {"HSE06": -45, "DD-r²SCAN": -44, "r²SCAN": -43}}}}, {"charge": 0, "net_spin_μB": 0, "structure_in_HSE06": {"point_group_within_0.04_Å": "mm2", "in_words": "One Si lies between the sites, with 4 Si at 2.32 to 2.48 Å. A second has the same distances. A site of Si, which in the perfect crystal has 4 neighbours at a mean 2.35 Å, is empty, with 4 Si at 2.51 to 2.53 Å from its middle.", "nearest_atoms_Å": ["Si 0.85 -0.24 0.85", "Si -0.85 -0.24 -0.85", "Si 1.47 1.92 1.47", "Si -1.47 1.92 -1.47", "Si 1.45 -0.98 -1.45", "Si -1.45 -0.98 1.45"]}, "Bader_charges_and_volumes_in_HSE06": "Si -0.11 e and 18.6 Å³; Si -0.11 e and 18.6 Å³", "elastic_dipole_eV": {"HSE06": [8.5, 6.0, 8.5, 0.0, 5.5, 0.0], "DD-r²SCAN": [8.5, 6.0, 8.5, 0.0, 5.9, 0.0], "r²SCAN": [8.2, 5.7, 8.2, 0.0, 5.8, 0.0]}, "relaxation_volume_Å3": {"HSE06": 12.5, "DD-r²SCAN": 12.4, "r²SCAN": 12.2}, "slopes_of_the_formation_energy": {"meV_per_%_of_biaxial_strain": {"(0 0 1), (1 0 0)": {"HSE06": -81, "DD-r²SCAN": -83, "r²SCAN": -79}, "(0 1 0)": {"HSE06": -125, "DD-r²SCAN": -126, "r²SCAN": -123}}, "meV_per_%_of_strain_under_uniaxial_stress": {"[1 1 0], [1 -1 0], [0 1 1], [0 1 -1]": {"HSE06": -38, "DD-r²SCAN": -39, "r²SCAN": -37}, "[1 0 -1]": {"HSE06": 0, "DD-r²SCAN": 4, "r²SCAN": 4}, "[1 0 1]": {"HSE06": -117, "DD-r²SCAN": -122, "r²SCAN": -119}}}}, {"charge": -1, "net_spin_μB": 1, "structure_in_HSE06": {"point_group_within_0.04_Å": "mm2", "in_words": "One Si lies between the sites, with 4 Si at 2.29 to 2.46 Å. A second has the same distances. A site of Si, which in the perfect crystal has 4 neighbours at a mean 2.35 Å, is empty, with 4 Si at 2.44 to 2.55 Å from its middle. The largest moments, in μB, are 0.12 on Si and 0.12 on Si.", "nearest_atoms_Å": ["Si -0.86 0.86 0.21", "Si 0.86 -0.86 0.21", "Si 1.47 -1.47 -1.90", "Si -1.47 1.47 -1.90", "Si 1.41 1.41 0.99", "Si -1.41 -1.41 0.99"]}, "Bader_charges_and_volumes_in_HSE06": "Si -0.16 e and 18.8 Å³; Si -0.16 e and 18.8 Å³", "elastic_dipole_eV": {"HSE06": [5.9, 5.9, 8.2, 0.0, 0.0, -5.5], "DD-r²SCAN": [5.9, 5.9, 8.4, 0.0, 0.0, -5.8], "r²SCAN": [5.6, 5.6, 8.1, 0.0, 0.0, -5.7]}, "relaxation_volume_Å3": {"HSE06": 10.9, "DD-r²SCAN": 11.0, "r²SCAN": 10.6}, "relaxation_volume_with_the_Fermi_level_at_the_conduction_band_Å3": {"HSE06": 13.7, "DD-r²SCAN": 13.7, "r²SCAN": 13.5}, "slopes_of_the_formation_energy": {"meV_per_%_of_biaxial_strain": {"(0 0 1)": {"HSE06": -57, "DD-r²SCAN": -57, "r²SCAN": -53}, "(0 1 0), (1 0 0)": {"HSE06": -97, "DD-r²SCAN": -100, "r²SCAN": -96}}, "meV_per_%_of_strain_under_uniaxial_stress": {"[1 1 0]": {"HSE06": 32, "DD-r²SCAN": 35, "r²SCAN": 36}, "[1 -1 0]": {"HSE06": -85, "DD-r²SCAN": -88, "r²SCAN": -85}, "[1 0 -1], [0 1 1], [1 0 1], [0 1 -1]": {"HSE06": -45, "DD-r²SCAN": -47, "r²SCAN": -45}}}}], "levels": [{"transition": "(+2/0)", "above_the_valence_band_eV": {"HSE06": 0.64, "DD-r²SCAN": 0.64, "r²SCAN": 0.45}, "growth_of_its_distance_from_the_valence_band_meV_per_GPa": {"HSE06": 0, "DD-r²SCAN": 1, "r²SCAN": 0}, "growth_of_its_distance_from_the_conduction_band_meV_per_GPa": {"HSE06": -18, "DD-r²SCAN": -18, "r²SCAN": -18}}, {"transition": "(0/-1)", "above_the_valence_band_eV": {"HSE06": 1.07, "DD-r²SCAN": 0.99, "r²SCAN": 0.75}, "growth_of_its_distance_from_the_valence_band_meV_per_GPa": {"HSE06": -10, "DD-r²SCAN": -9, "r²SCAN": -10}, "growth_of_its_distance_from_the_conduction_band_meV_per_GPa": {"HSE06": -8, "DD-r²SCAN": -8, "r²SCAN": -8}}], "agreement_of_the_methods": "Each of the defect's volumes and slopes has 3 methods. Of the 19 that aren't close to zero, they agree on every sign, and their range is a median 4% of the largest size. They agree on the order of the charges' volumes.", "series_in_HSE06": {"hydrostatic_pressure": {"volume_change_%": [-1.5, 0.0, 1.5], "pressure_GPa": [1.52, 0.0, -1.42], "band_gap_eV": [1.109, 1.136, 1.162], "charge_+2": {"change_in_formation_energy_meV": [117, 0, -113], "the_same_at_the_conduction_band_meV": [63, 0, -61], "mean_distance_from_Si_to_its_4_nearest_Si_Å": [2.459, 2.467, 2.476]}, "charge_0": {"change_in_formation_energy_meV": [115, 0, -114], "mean_distance_from_Si_to_its_4_nearest_Si_Å": [2.414, 2.422, 2.43]}, "charge_-1": {"change_in_formation_energy_meV": [99, 0, -99], "mean_distance_from_Si_to_its_4_nearest_Si_Å": [2.403, 2.41, 2.417]}, "(+2/0)_above_the_valence_band_eV": [0.635, 0.636, 0.635], "(0/-1)_above_the_valence_band_eV": [1.057, 1.073, 1.088]}, "biaxial_strain_on_(0 0 1)_unless_another_is_named": {"strain_%": [-2.0, -1.0, 0.0, 1.0, 2.0], "stress_GPa": [-3.92, -1.9, 0.0, 1.8, 3.49], "volume_change_per_unit_strain": 1.26, "band_gap_eV": [0.89, 1.015, 1.136, 0.965, 0.799], "rise_of_the_valence_top_beyond_its_mean_slope_meV": [97, 46, 0, 86, 169], "what_spin–orbit_coupling_would_add_to_that_rise_meV": [0, 0, 0, -14, -16], "charge_+2": {"change_in_formation_energy_meV": [375, 186, 0, 73, 137], "the_same_at_the_conduction_band_meV": [-117, -57, 0, -269, -537], "mean_distance_from_Si_to_its_4_nearest_Si_Å": [2.454, 2.461, 2.467, 2.474, 2.481]}, "charge_0": {"plane": ["(0 0 1)", "(0 0 1)", null, "(0 1 0)", "(0 1 0)"], "change_in_formation_energy_meV": [142, 76, 0, -128, -262], "mean_distance_from_Si_to_its_4_nearest_Si_Å": [2.411, 2.417, 2.422, 2.431, 2.44]}, "charge_-1": {"plane": ["(0 0 1)", "(0 0 1)", null, "(0 1 0)", "(0 1 0)"], "change_in_formation_energy_meV": [3, 7, 0, -198, -420], "mean_distance_from_Si_to_its_4_nearest_Si_Å": [2.394, 2.402, 2.41, 2.414, 2.418]}, "(+2/0)_above_the_valence_band_eV": [0.519, 0.581, 0.636, 0.535, 0.436], "(0/-1)_above_the_valence_band_eV": [0.934, 1.004, 1.073, 1.004, 0.915], "notes": ["At -2%, +1% and +2%, (0/-1) lies in the conduction band, so the charge -1 isn't stable in the gap there, though the supercell holds it."]}, "uniaxial_stress_along_[1 1 0]_unless_another_is_named": {"strain_%": [-1.0, 0.0, 1.0], "stress_GPa": [-1.76, 0.0, 1.7], "volume_change_per_unit_strain": 0.59, "band_gap_eV": [1.027, 1.136, 1.048], "rise_of_the_valence_top_beyond_its_mean_slope_meV": [74, 0, 40], "what_spin–orbit_coupling_would_add_to_that_rise_meV": [-13, 0, -5], "charge_+2": {"change_in_formation_energy_meV": [191, 0, 32], "the_same_at_the_conduction_band_meV": [-27, 0, -144], "mean_distance_from_Si_to_its_4_nearest_Si_Å": [2.464, 2.467, 2.471]}, "charge_0": {"direction": ["[1 0 -1]", null, "[1 0 1]"], "change_in_formation_energy_meV": [-4, 0, -118], "mean_distance_from_Si_to_its_4_nearest_Si_Å": [2.416, 2.422, 2.424]}, "charge_-1": {"direction": ["[1 1 0]", null, "[1 -1 0]"], "change_in_formation_energy_meV": [-110, 0, -126], "mean_distance_from_Si_to_its_4_nearest_Si_Å": [2.404, 2.41, 2.412]}, "(+2/0)_above_the_valence_band_eV": [0.539, 0.636, 0.561], "(0/-1)_above_the_valence_band_eV": [0.967, 1.073, 1.066], "notes": ["At +1%, (0/-1) lies in the conduction band, so the charge -1 isn't stable in the gap there, though the supercell holds it."]}}, "run_times": ["HSE06 relaxation and search for lower states of the perfect supercell, in the DFT code (256 atoms): 30 s on one H200.", "HSE06 relaxation and search for lower states, in the DFT code, 3 runs (257 atoms): 39 to 44 s each on one H200.", "HSE06 relaxations and searches for lower states under strain of the perfect supercell, in the DFT code, 3 runs (256 atoms): 59 to 105 s each on one H100.", "HSE06 relaxations and searches for lower states under strain of the perfect supercell, in the DFT code, 4 runs (256 atoms): 56 to 65 s each on one H200.", "HSE06 relaxations and searches for lower states under strain, in the DFT code, 3 runs (257 atoms): 227 to 247 s each on one H200.", "DD-r²SCAN relaxation and search for lower states of the perfect supercell, in the DFT code (256 atoms): 47 s on one H200.", "DD-r²SCAN relaxation and search for lower states, in the DFT code, 3 runs (257 atoms): 47 to 66 s each on one H200.", "r²SCAN relaxation and search for lower states of the perfect supercell, in the DFT code (256 atoms): 158 s on 16 vCPUs (AMD EPYC).", "r²SCAN relaxation and search for lower states, in the DFT code, 3 runs (257 atoms): 112 to 283 s each on 16 vCPUs (AMD EPYC)."]}